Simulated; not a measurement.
{"material": "P4₂/mnm MgF₂(101) on Cmc2₁ Mg₂PN₃(100)", "family": "junctions of semiconductors and insulators", "design": {"substrate": "Mg2PN3", "film": "MgF2", "fit": 1}, "method": "One abrupt interface between two stoichiometric slabs in vacuum, at 0 K, with the film strained to the substrate. Indices are on the axes of each space group's standard setting. Each crystal was relaxed beforehand in r²SCAN+rVV10 in VASP. The learned potential PET-MAD ranked its faces and endings, and with D3 chose the arrangement, and but for magnetic metals and some other magnets set the film's thinning and inner displacements and each slab's far face, which DFT holds as they are. r²SCAN+rVV10 in our DFT code (PAW, 480 eV, dipole correction) relaxed up to 6 Å on each side of the interface, and the same atoms of each slab alone, for up to three pairs of endings. The values are those of the pair with the highest work of separation less the cost of its two cuts, which is the potential's less what the bare slabs gain in DFT. Band edges are those of the unstrained bulk crystals in HSE06, plus any spin–orbit shift from r²SCAN in VASP, lined up by the atoms' potentials in each slab's middle, and followed to the interface along any field there.", "check_against_measurements": {"summary": "The valence offsets were compared with published measurements on 103 pairs, whatever face was measured, and the conduction offsets on 40, many of them derived from measured gaps. They were 0.91 and 0.93 eV off (root mean square). Half of the valence offsets were within 0.38 eV, but 19 missed by over 1 eV, and the worst by 3.9 eV. Sorted afterwards, those with a face that is said to be made neutral by a partly filled plane, or with a warning of a field, did no better than predicting no change, and those with a gap of over 6 eV were about 1.2 eV off. The work and the dipole are unchecked. About a fifth of the library was added after this comparison: most of its magnets, ordered alloys and semimetals, every crystal of over 24 atoms, and those with Pr, Nd or a noble gas.", "properties": {"valence offset": {"bar": "missed, with a mean error in a change of 0.92 eV, against a bar of 0.35 and 1.76 for predicting no change", "least_change_taken_as_resolved": "0.95 eV"}, "conduction offset": {"bar": "missed, with a mean error in a change of 0.70 eV, against a bar of 0.35 and 1.42 for predicting no change", "least_change_taken_as_resolved": "0.95 eV"}}}, "warnings": ["Nothing tests how far the two crystals would react in time, or whether this interface could be grown. Other faces, endings or oxygen contents can give very different values."], "substrate": {"formula": "Mg2PN3", "space_group": "Cmc2_1", "lattice_lengths_A": [9.699, 5.637, 4.687], "face": "(100)", "cells_in_the_ending": 1, "outer_planes_before_relaxing": "Mg₂N₂, P₂N₂ at 1.6 Å, Mg₂N₂ at 3.1 Å", "on_the_relaxed_bare_face": "each element's outermost atom lies at a depth of 0.0 Å for Mg, 0.1 Å for N and 1.5 Å for P", "hse06_gap_eV": 5.15, "r2scan_rvv10_gap_without_spin_orbit_coupling_eV": 4.32, "spin_orbit_coupling_included": false, "bare_ionisation_energy_eV": 4.44, "bare_electron_affinity_eV": -0.7}, "film": {"formula": "MgF2", "space_group": "P4_2/mnm", "lattice_lengths_A": [4.586, 4.586, 3.027], "face": "(101)", "cells_in_the_ending": 1, "outer_planes_before_relaxing": "F₂, Mg₂ at 0.8 Å, F₂ at 1.5 Å, F₂ at 2.5 Å", "on_the_relaxed_bare_face": "each element's outermost atom lies at a depth of 0.0 Å for F and 0.7 Å for Mg", "note": "The lattice lengths are the unstrained crystal's, and the bare levels the strained film's.", "hse06_gap_eV": 9.63, "r2scan_rvv10_gap_without_spin_orbit_coupling_eV": 8.14, "spin_orbit_coupling_included": false, "bare_ionisation_energy_eV": 10.49, "bare_electron_affinity_eV": 0.86}, "fit": "1 cell of MgF₂(101) on 1 of Mg₂PN₃(100), with [010] along [001], in 26.4 Å² and 96 atoms; the film is strained by +2.6% and +2.2% in the plane and −1.6% along its normal", "values": {"valence_offset_eV": -4.54, "conduction_offset_eV": -0.06, "work_of_separation_J_per_m2": 1.8, "shortest_distance_across_A": 1.93, "interface_dipole_eV": 1.51, "alignment": "between types I and II, as the two conduction edges are nearly level"}, "standard_errors": {}, "definitions": {"valence_offset_eV": "The film's valence edge less the substrate's.", "conduction_offset_eV": "The film's conduction edge less the substrate's.", "work_of_separation_J_per_m2": "The energy to part the interface into two relaxed slabs, with the film still strained.", "shortest_distance_across_A": "The shortest distance between an atom of the substrate and one of the film.", "interface_dipole_eV": "How far joining raises the film's levels against the substrate's, from where a common vacuum level puts them."}, "search": ["the learned potential PET-MAD, with D3's dispersion, relaxed 32 placings, and has a work of separation of 1.84 J/m² for this one", "Mg₂PN₃ ends, before relaxing and in one cell of its face, in Mg₂N₂, P₂N₂ at 1.6 Å, Mg₂N₂ at 3.1 Å", "MgF₂ ends, before relaxing and in one cell of its face, in F₂, Mg₂ at 0.8 Å, F₂ at 1.5 Å, F₂ at 2.5 Å"], "other_endings": [], "bonding": "shortest distance across 1.93 Å (F–Mg, the film's atom first); contacts within 1.17 times their covalent radii and 0.7 Å of both atoms' shortest: F–Mg 7.6 per nm² at 1.93–1.96 Å, Mg–N 7.6 per nm² at 2.18–2.20 Å", "structure": {"cell_A": [[4.687, 0.0, 0.0], [0.0, 5.637, 0.0], [0.0, 0.0, 51.2]], "symbols": "Mg Mg N N P P N N N N Mg Mg Mg Mg N N P P N N N N Mg Mg Mg Mg N N P P N N N N Mg Mg Mg Mg N N P P N N N N Mg Mg F F Mg Mg F F F F Mg Mg F F F F Mg Mg F F F F Mg Mg F F F F Mg Mg F F F F Mg Mg F F F F Mg Mg F F F F Mg Mg F F", "substrate_atoms": 48, "positions_from_the_learned_potential_A": [[2.38, 1.9, 6.75], [0.04, 3.74, 6.75], [4.47, 1.73, 6.85], [2.13, 3.91, 6.85], [2.45, 4.71, 8.22], [0.1, 0.93, 8.22], [4.11, 5.02, 8.24], [1.77, 0.61, 8.24], [2.11, 3.92, 9.61], [4.46, 1.71, 9.61], [4.68, 3.76, 9.83], [2.33, 1.88, 9.84], [2.34, 4.7, 11.51], [4.68, 0.94, 11.51], [4.45, 4.53, 11.73], [2.11, 1.11, 11.73], [2.44, 1.91, 13.09], [0.1, 3.73, 13.09], [4.11, 2.2, 13.09], [1.76, 3.44, 13.09], [2.11, 1.11, 14.46], [4.45, 4.53, 14.46], [4.68, 0.94, 14.68], [2.34, 4.7, 14.68], [2.34, 1.88, 16.36], [4.68, 3.75, 16.36], [4.45, 1.71, 16.58], [2.11, 3.93, 16.58], [2.44, 4.72, 17.94], [0.1, 0.91, 17.94], [4.11, 5.02, 17.94], [1.76, 0.62, 17.94], [2.11, 3.93, 19.31], [4.45, 1.71, 19.31], [4.68, 3.76, 19.53], [2.33, 1.88, 19.54], [2.34, 4.7, 21.2], [4.68, 0.94, 21.21], [4.44, 4.54, 21.43], [2.11, 1.09, 21.43], [2.43, 1.9, 22.8], [0.12, 3.74, 22.79], [4.1, 2.21, 22.79], [1.78, 3.44, 22.75], [2.04, 1.13, 24.17], [4.57, 4.55, 24.16], [4.66, 0.94, 24.28], [2.35, 4.69, 24.33], [1.2, 4.94, 44.45], [0.82, 2.12, 44.45], [4.67, 3.66, 43.7], [2.04, 0.84, 43.7], [3.12, 2.5, 43.06], [3.59, 5.32, 43.06], [1.26, 0.99, 41.92], [0.77, 3.81, 41.92], [4.5, 5.43, 41.25], [2.21, 2.61, 41.25], [3.1, 4.24, 40.51], [3.61, 1.42, 40.51], [1.27, 2.69, 39.48], [0.76, 5.51, 39.48], [4.53, 1.5, 38.75], [2.18, 4.32, 38.75], [3.1, 0.31, 38.01], [3.61, 3.13, 38.01], [1.27, 4.4, 37.0], [0.76, 1.58, 37.0], [4.53, 3.21, 36.26], [2.18, 0.39, 36.26], [3.1, 2.02, 35.53], [3.61, 4.84, 35.53], [1.27, 0.47, 34.51], [0.76, 3.29, 34.51], [4.53, 4.92, 33.78], [2.18, 2.1, 33.78], [3.1, 3.73, 33.04], [3.61, 0.91, 33.04], [1.27, 2.18, 32.03], [0.76, 5.0, 32.03], [4.53, 0.99, 31.29], [2.18, 3.81, 31.29], [3.07, 5.47, 30.57], [3.64, 2.65, 30.58], [1.32, 3.87, 29.48], [0.69, 1.03, 29.48], [4.52, 2.72, 28.82], [2.2, 5.55, 28.8], [2.96, 1.65, 28.15], [3.73, 4.42, 28.14], [1.46, 5.53, 26.9], [0.62, 2.71, 26.95], [4.52, 4.43, 26.33], [2.24, 1.69, 26.29], [2.79, 3.51, 25.83], [3.92, 0.68, 26.03]], "relaxed_positions_A": [[2.38, 1.9, 6.75], [0.04, 3.74, 6.75], [4.47, 1.73, 6.85], [2.13, 3.91, 6.85], [2.45, 4.71, 8.22], [0.1, 0.93, 8.22], [4.11, 5.02, 8.24], [1.77, 0.61, 8.24], [2.11, 3.92, 9.61], [4.46, 1.71, 9.61], [4.68, 3.76, 9.83], [2.33, 1.88, 9.84], [2.34, 4.7, 11.51], [4.68, 0.94, 11.51], [4.45, 4.53, 11.73], [2.11, 1.11, 11.73], [2.44, 1.91, 13.09], [0.1, 3.73, 13.09], [4.11, 2.2, 13.09], [1.76, 3.44, 13.09], [2.11, 1.11, 14.46], [4.45, 4.53, 14.46], [4.68, 0.94, 14.68], [2.34, 4.7, 14.68], [2.34, 1.88, 16.36], [4.68, 3.75, 16.36], [4.45, 1.71, 16.58], [2.11, 3.93, 16.58], [2.44, 4.72, 17.94], [0.1, 0.91, 17.94], [4.11, 5.02, 17.94], [1.76, 0.62, 17.94], [2.11, 3.93, 19.31], [4.45, 1.71, 19.31], [4.68, 3.76, 19.53], [2.33, 1.88, 19.54], [2.34, 4.7, 21.2], [4.67, 0.94, 21.21], [4.45, 4.53, 21.44], [2.11, 1.1, 21.44], [2.43, 1.91, 22.81], [0.12, 3.74, 22.8], [4.1, 2.21, 22.8], [1.78, 3.44, 22.76], [2.05, 1.14, 24.19], [4.57, 4.55, 24.17], [4.67, 0.94, 24.3], [2.35, 4.69, 24.35], [1.2, 4.94, 44.47], [0.82, 2.12, 44.47], [4.67, 3.65, 43.71], [2.05, 0.83, 43.71], [3.12, 2.5, 43.07], [3.59, 5.31, 43.07], [1.26, 0.99, 41.94], [0.77, 3.81, 41.94], [4.51, 5.43, 41.26], [2.21, 2.61, 41.26], [3.1, 4.24, 40.52], [3.61, 1.42, 40.52], [1.27, 2.68, 39.49], [0.76, 5.5, 39.49], [4.53, 1.5, 38.76], [2.18, 4.32, 38.76], [3.1, 0.31, 38.03], [3.61, 3.13, 38.03], [1.27, 4.39, 37.01], [0.76, 1.58, 37.01], [4.53, 3.21, 36.28], [2.18, 0.39, 36.28], [3.1, 2.02, 35.54], [3.61, 4.84, 35.54], [1.27, 0.47, 34.52], [0.76, 3.29, 34.52], [4.53, 4.92, 33.79], [2.18, 2.1, 33.79], [3.1, 3.73, 33.06], [3.61, 0.91, 33.06], [1.27, 2.18, 32.04], [0.76, 5.0, 32.04], [4.53, 0.99, 31.31], [2.18, 3.81, 31.31], [3.07, 5.47, 30.59], [3.65, 2.65, 30.6], [1.32, 3.87, 29.51], [0.69, 1.03, 29.5], [4.52, 2.71, 28.83], [2.2, 5.55, 28.8], [2.95, 1.66, 28.18], [3.73, 4.43, 28.16], [1.46, 5.53, 26.92], [0.62, 2.72, 26.97], [4.52, 4.43, 26.34], [2.24, 1.7, 26.3], [2.79, 3.52, 25.85], [3.93, 0.68, 26.06]], "largest_force_eV_per_A": 0.06}, "run_times": ["structure search with the learned potential PET-MAD and D3 (96 atoms): 170 s on 16 vCPUs (Intel Xeon).", "r²SCAN+rVV10 potentials and edges of a bulk crystal in our DFT code, 2 runs (6 to 12 atoms): 3 to 14 s each on 16 vCPUs (AMD EPYC, Intel Xeon).", "HSE06 band edges of a bulk crystal in our DFT code, 2 runs (6 to 12 atoms): 5 to 14 s each on 16 vCPUs (AMD EPYC, Intel Xeon).", "r²SCAN+rVV10 relaxation of a slab in our DFT code, 3 runs (48 to 96 atoms): 34 to 155 s each on 16 vCPUs (AMD EPYC).", "r²SCAN+rVV10 single point of a slab in our DFT code, 3 runs (48 to 96 atoms): 16 to 64 s each on 16 vCPUs (AMD EPYC, Intel Xeon)."]}